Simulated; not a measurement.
{"formula": "HfZr5Rh6", "space_group": "C2/m", "property": "Bader charges", "method": {"name": "r²SCAN, with Bader's analysis of the density", "program": "our DFT code", "known_error": "In our tests on over 100 crystals, our DFT code's and VASP's mean charges of an element differed by 0.01 e in the median, and by about 0.3 e at most, in perchlorates, where our DFT code's match a calculation with all the electrons."}, "notes": ["Sites are numbered by element in the order of the structure's list, and are given only where an element's atoms differ by 0.05 e or more.", "A Bader charge is not an oxidation state: in a salt it's usually smaller, and in an alloy it also counts how the atoms share the space.", "Our own script averages the atoms' charges, and gives any maximum of the density on a bond between two like atoms of a non-metal or metalloid to those atoms.", "Electrons between the atoms, as in an electride, count as an atom's unless the density has a maximum there.", "The values leave out spin–orbit coupling."], "values": {"mean_charges_e": {"Hf": 1.64, "Zr": 1.61, "Rh": -1.62}, "charges_of_unlike_sites_e": {"Rh1": -1.76, "Rh2": -1.75, "Rh3": -1.34}, "mean_basin_volumes_Å3": {"Hf": 12.6, "Zr": 13.8, "Rh": 22.3}}, "structure": {"cell": {"a": 15.442, "b": 4.353, "c": 6.562, "beta": 102.26}, "sites": [["Hf", "2a", 0, 0, 0], ["Zr", "2c", 0, 0, 0.5], ["Zr", "4i", 0.3239, 0, 0.4118], ["Zr", "4i", 0.325, 0, 0.9127], ["Rh", "4i", 0.1435, 0, 0.3212], ["Rh", "4i", 0.1436, 0, 0.8224], ["Rh", "4i", 0.5001, 0, 0.2469]], "relaxed_in": "r²SCAN", "starting_structure": "a guess, made by putting other elements into another crystal's structure, and relaxing or resizing it with learned potentials"}, "ground_state": {"method": "r²SCAN", "program": "our DFT code", "energy_above_hull_meV_per_atom": 0, "magnetic_order": "none"}, "run_times": {"this_property": ["Our DFT code, r²SCAN single point with Bader charges (12 atoms, 540 k-points): 34 s on 16 vCPUs (AMD EPYC)."]}}